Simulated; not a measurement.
{"formula": "CaLa4Al5", "space_group": "P4/mmm", "property": "plasma frequency and Fermi velocity", "method": {"name": "r²SCAN", "program": "The DFT code and BoltzTraP2 26.3.1", "known_error": "In our tests on 28 metals, its plasma frequencies missed the measured ones by 13% in the median and were mostly too high, most of all in the magnets Fe and FeSn, at 1.7 and 2.6 times the measured."}, "notes": ["BoltzTraP2 interpolated the bands from 210 irreducible k-points. The sums over the Fermi surface are at 300 K, without spin–orbit coupling. The plasma frequency is Drude's, unscreened. All electrons are taken to have one mean free path λ, which isn't calculated. Correlations that make electrons heavier are left out."], "caution": "The crystal's structure or ground state is in some doubt; see the notes after the results.", "structure": {"cell": {"a": 3.752, "c": 19.378}, "sites": [["Ca", "1a", 0, 0, 0], ["La", "2g", 0, 0, 0.1948], ["La", "2g", 0, 0, 0.3987], ["Al", "1d", 0.5, 0.5, 0.5], ["Al", "2h", 0.5, 0.5, 0.0902], ["Al", "2h", 0.5, 0.5, 0.2968]], "relaxed_in": "r²SCAN", "starting_structure": "a guess, made by putting other elements into a known structure and scaling its cell"}, "values": {"plasma_frequency_eV": 2.92, "rms_fermi_velocity_1e5_m_per_s": 4.05, "resistivity_times_mean_free_path_1e-16_ohm_m2": 29.7, "lowest_plasma_frequency_eV": 2.62, "highest_plasma_frequency_eV": 3.06, "resistivity_times_mean_free_path_along_best_axis_1e-16_ohm_m2": 26.7, "resistivity_times_mean_free_path_along_worst_axis_1e-16_ohm_m2": 38.4}, "ground_state": {"method": "r²SCAN", "program": "dft", "energy_above_hull_meV_per_atom": 112, "magnetic_order": "none"}, "notes_on_the_results": {"notes": ["The plasma frequency is 3.06 eV in the ab plane and 2.62 along c, with a root mean square of 2.92. On their own k-mesh, these sums have 0.54 states per eV and atom at the Fermi level.", "The resistivity times λ is 26.7 × 10⁻¹⁶ Ω m² in the ab plane and 38.4 along c, with a harmonic mean of 29.7.", "The remaining notes are on the crystal's structure and ground state.", "The crystal's relaxation moved far from the starting structure."]}, "run_times": {"this_property": ["r²SCAN single point with band energies (10 atoms, 162 k-points, bands at 44 k-points): 19 s on 4 vCPUs (AMD EPYC).", "r²SCAN single point with band energies, 4 runs (10 atoms, 162 k-points): from 13 s (bands at 100 k-points) to 25 s (bands at 320 k-points) on 16 vCPUs (AMD EPYC), summing to 75 s.", "BoltzTraP2, band interpolation and Boltzmann transport, 3 runs (10 atoms): from 5 s (9 bands, 44 irreducible k-points) to 6 s (10 bands, 210 irreducible k-points) on 4 vCPUs (AMD EPYC), summing to 17 s.", "Together these used 22 vCPU-minutes."]}}